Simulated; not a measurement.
{"reaction": "Cu(iPr-amd) + Si2H6 → CuH + CH3CH(CH3)NC(CH3)N(CH(CH3)2)SiH2SiH3", "what": "Exchange of ligands in the gas: iPr-amd on Cu changes places with H on the Si of Si2H6.", "abbreviations": {"iPr-amd": "N,N'-diisopropylacetamidinate, C8H17N2"}, "about": "One reaction of two uncharged molecules in the gas. The first is a precursor for atomic layer or chemical vapour deposition, a fragment of one or the product of its earlier exchanges, and the other a co-reactant, etchant, by-product or radical that it may meet. Such reactions run where doses overlap, and are only analogues of those on a surface. The reaction was listed by rule, so the same pair may react faster in another way, and its molecules may never have been made. Each is taken as a monomer, though some, such as BH3 and many of Al's, dimerise. Formulas show which atoms are joined, and no multiple bonds.", "method": {"program": "PySCF 2.15.1, in Gaussian basis sets with density fitting. Elements beyond Kr have scalar-relativistic core potentials, and lighter ones no relativity.", "search": "The learned potential OrbMol-v2 searched each molecule's shapes, conformers and spins. It sought the path from random guesses with the bonds half made, and by drawing the free molecules together, and followed each saddle down on both sides. Isomers of one complex are taken to interconvert freely.", "structures": "The lowest few forms of each molecule and the lowest path's saddles were relaxed in ωB97X-D3(BJ), in def2-TZVP with def2-SVP on C and H. So were that path's intermediates, and the reactants' complex and the deepest one where the potential binds them by over 34 kJ/mol, in one whole spin. That functional also gave the harmonic vibrations (by finite differences), the dipoles, the Mayer bond orders and the Hirshfeld charges, whose free atoms are spherical, spin-restricted Hartree–Fock ones.", "energies": "Single points on those structures in def2-TZVPD, with no counterpoise correction. ωB97M-V is the main method, and each molecule has the spin that is lowest in it. Open shells are unrestricted, and so is a singlet saddle, pair's complex or molecule with a partly filled d shell, where ωB97X-D3(BJ) finds that lower. Those states were tested for stability only in that functional, from which the others start. The d⁰ molecules of Cr, Ru and Os were tested too, unless a doubt says otherwise, but are taken as open shells only where all four functionals prefer that by 8 kJ/mol or more, since exact exchange favours it. Other singlet molecules are restricted and untested. r²SCAN has no exact exchange, and usually puts barriers too low. Spin–orbit coupling is left out, but for the levels of free O, OH and halogen atoms, which are from separate first-order PBE0 runs in our DFT code.", "thermal_terms": "Ideal gases at 1 bar, of rigid rotors with unscaled harmonic vibrations, each in one conformer. The entropy of modes under about 100 cm⁻¹ is damped by Grimme's formula. All the methods share these terms.", "rates": "Transition-state theory from the free reactants over each saddle, with Eckart's tunnelling. That is in series with their meeting, as hard spheres 5 Å across, and with the products' parting, by detailed balance with such a meeting (or for a single product, with its falling apart at kT/h). They're forward rates, in the limit of high pressure, with any complex in a steady state. An error of 10 kJ/mol changes one eightfold at 300 °C. The shared entropies' error can be tenfold too, and isn't in the spread."}, "known_errors": ["Against measurements on small molecules, ωB97M-V missed three of our five marks. Its reaction enthalpies are off by 7 kJ/mol on average (8%) in 27 cases with no transition metal, which passed, and by 20 (24%) in 14 with one, which missed. Its 16 rates of abstraction are off threefold on average, which passed. Its 12 other rates are off twentyfold, and their changes between like cases by 106%, which missed. The worst are its only two of transition metals: Ti(NMe2)4 with NH3 is ten million times too slow, for no known reason, and Fe(CO)4 with H2, which changes spin, 20,000 times too fast. Its 20 activation energies are off by 7 kJ/mol (42%), which missed. In that order CCSD(T), which lacks that Ti case, is off by 6%, 16%, elevenfold, eightfold and 21%. Four more cases have no calculated rate. Nearly all the rates are of silanes and germanes, and none is of Mo, W, Ru, Rh or Ir, nor of an exchange between centres, a silylation, an addition to an oxo or a transfer of O.", "In 47 random cases with a rate, most of them small, a separate search from other random starts gave one over ten times higher in 1 (2%), by 300,000 times, and over ten times lower in 2.", "DFT refines only the potential's lowest saddle for a stage, unless that fails. "], "molecules": {"Cu(iPr-amd)": {"spin": "singlet", "reacting_bonds": ["Cu–N 2.02 Å, order 0.49; summed over that group's 2 donor atoms, 0.97"], "charges_e": ["Cu +0.36"], "dipole_D": 0.46, "symmetry_number": 2}, "Si2H6": {"spin": "singlet", "reacting_bonds": ["Si–H 1.49 Å, order 0.95"], "charges_e": ["Si +0.20"], "dipole_D": 0.0, "symmetry_number": 6}, "CuH": {"spin": "singlet", "reacting_bonds": ["Cu–H 1.49 Å, order 1.02"], "charges_e": ["Cu +0.20"], "dipole_D": 3.02, "symmetry_number": 1}, "CH3CH(CH3)NC(CH3)N(CH(CH3)2)SiH2SiH3": {"spin": "singlet", "reacting_bonds": ["Si–N 1.77 Å, order 0.94; summed over that group's 2 donor atoms, 1.12"], "charges_e": ["Si +0.24"], "dipole_D": 3.62, "symmetry_number": 1}}, "reaction_enthalpy_at_298_K_kJ_mol": {"ωB97M-V": -4.9, "PW6B95-D3(BJ)": -3.1, "PBE0-D3(BJ)": -3.7, "r²SCAN-D4": 4.3, "range": "9.2 kJ/mol, of values near zero", "signs": "differ"}, "of_which_zero_point_kJ_mol": 0.6, "reaction_entropy_at_298_K_J_mol_K": -27.8, "ωB97M-V_reaction_free_energy_at_1_bar_kJ_mol": {"100 °C": 5.6, "200 °C": 8.5, "300 °C": 11.3, "400 °C": 14.0}, "paths": [{"whole_spin": "singlet", "tries": 396, "path": "The lowest that one search found. A lower one may exist.", "another_search": "Those tries were in two searches, of which the other gave a path that DFT didn't confirm whole.", "stages": [{"saddle_between": "the reactants' complex and an intermediate with both the old and the new bonds, by descents on the potential, whose saddle is like this one", "imaginary_mode_cm-1": "105i", "enthalpy_over_the_free_reactants_at_298_K_kJ_mol": {"ωB97M-V": -44.4, "PW6B95-D3(BJ)": -54.5, "PBE0-D3(BJ)": -61.2, "r²SCAN-D4": -79.3, "range": "34.9 kJ/mol, 58% of their mean size", "signs": "agree"}, "of_which_zero_point_kJ_mol": 12.2, "entropy_at_298_K_J_mol_K": -203.3, "parting": ["Cu–N 1.94 Å, order 0.54", "Si–H 1.59 Å, order 0.68"], "forming": ["Cu–H 1.82 Å, order 0.26", "Si–N 1.95 Å, order 0.68"], "other_bonds_between_the_two": ["Cu–Si 2.34 Å, order 0.46", "Cu–H 1.69 Å, order 0.34", "Cu–Si 2.48 Å, order 0.30"], "charge_on_the_first_reactants_atoms_e": 0.28, "structure_Å": "Cu 0.00 0.00 0.00; C -0.56 -3.68 1.90; H -0.88 -4.57 1.35; H 0.28 -3.96 2.56; H -1.39 -3.37 2.54; C -0.17 -2.54 0.97; N -0.12 -1.32 1.42; C -0.50 -0.95 2.78; H -0.31 -1.79 3.47; C -1.98 -0.58 2.83; H -2.29 -0.29 3.85; H -2.18 0.26 2.16; H -2.62 -1.42 2.51; C 0.38 0.22 3.23; H 0.14 0.52 4.26; H 0.21 1.09 2.57; H 1.44 -0.05 3.17; N 0.09 -2.80 -0.34; C 0.65 -4.14 -0.65; H 0.86 -4.63 0.31; C 2.02 -4.01 -1.33; H 2.67 -3.35 -0.74; H 1.95 -3.62 -2.35; H 2.50 -5.00 -1.38; C -0.31 -5.06 -1.40; H -0.52 -4.69 -2.42; H 0.12 -6.07 -1.49; H -1.27 -5.14 -0.87; Si 1.26 0.10 -1.97; H 1.04 1.10 -0.75; H 2.70 -0.22 -1.83; H 1.08 1.02 -3.12; Si -0.37 -1.63 -1.84; H 0.13 -2.72 -2.72; H -1.25 -1.03 -2.93; H -1.35 -0.93 -0.80"}, {"no_saddle_in_DFT": "The potential has one between an intermediate with both the old and the new bonds and the products' complex. DFT converged no saddle from it.", "electronic_energy_of_the_potentials_saddle_over_the_free_reactants_kJ_mol": {"ωB97M-V": -78.0, "PW6B95-D3(BJ)": -87.6, "PBE0-D3(BJ)": -91.8, "r²SCAN-D4": -116.4, "range": "38.4 kJ/mol, 41% of their mean size", "signs": "agree"}}], "lowest_complexes_found": [{"what": "the products' complex", "enthalpy_over_the_free_reactants_at_298_K_kJ_mol": {"ωB97M-V": -125.2, "PW6B95-D3(BJ)": -129.1, "PBE0-D3(BJ)": -131.4, "r²SCAN-D4": -152.0, "range": "26.8 kJ/mol, 20% of their mean size", "signs": "agree"}, "entropy_at_298_K_J_mol_K": -183.8, "parting": ["Cu–N 1.96 Å, order 0.41", "Si–H 3.59 Å, order 0.00"], "forming": ["Cu–H 1.52 Å, order 0.97", "Si–N 1.78 Å, order 0.91; summed over that group's 2 donor atoms, 0.93"], "other_bonds_between_the_two": ["Cu–Si 2.77 Å, order 0.14"], "charge_on_the_first_reactants_atoms_e": 0.24}, {"what": "the reactants' complex", "enthalpy_over_the_free_reactants_at_298_K_kJ_mol": {"ωB97M-V": -98.6, "PW6B95-D3(BJ)": -101.0, "PBE0-D3(BJ)": -109.9, "r²SCAN-D4": -149.2, "range": "50.6 kJ/mol, 44% of their mean size", "signs": "agree"}, "entropy_at_298_K_J_mol_K": -170.6, "parting": ["Cu–N 2.00 Å, order 0.53; summed over that group's 2 donor atoms, 1.04", "Si–H 1.49 Å, order 0.93"], "forming": ["Cu–H 2.79 Å, order 0.00", "Si–N 3.54 Å, order 0.00; summed over that group's 2 donor atoms, 0.03"], "other_bonds_between_the_two": ["Cu–Si 2.27 Å, order 0.65", "Cu–Si 2.27 Å, order 0.65"], "charge_on_the_first_reactants_atoms_e": 0.11}, {"what": "an intermediate with both the old and the new bonds", "enthalpy_over_the_free_reactants_at_298_K_kJ_mol": {"ωB97M-V": -67.9, "PW6B95-D3(BJ)": -78.0, "PBE0-D3(BJ)": -85.7, "r²SCAN-D4": -107.4, "range": "39.5 kJ/mol, 47% of their mean size", "signs": "agree"}, "entropy_at_298_K_J_mol_K": -190.5, "parting": ["Cu–N 1.95 Å, order 0.52", "Si–H 1.73 Å, order 0.52"], "forming": ["Cu–H 1.73 Å, order 0.39", "Si–N 1.87 Å, order 0.72"], "other_bonds_between_the_two": ["Cu–Si 2.34 Å, order 0.46", "Cu–H 1.73 Å, order 0.33", "Cu–Si 2.34 Å, order 0.42"], "charge_on_the_first_reactants_atoms_e": 0.32}]}], "rates": {"caution": "Some of these results are doubtful; see the notes after them.", "°C": [100, 200, 300, 400], "log10_rate_constant_cm3_per_molecule_and_s": {"ωB97M-V": [-10.9, -11.9, -12.6, -13.1], "PW6B95-D3(BJ)": [-10.6, -11.0, -11.7, -12.3], "PBE0-D3(BJ)": [-10.5, -10.7, -11.2, -11.8], "r²SCAN-D4": [-11.6, -11.4, -11.3, -11.2], "range": [1.1, 1.2, 1.4, 1.9]}, "ωB97M-V_log10_chance_per_collision": [-1.4, -2.5, -3.2, -3.7], "ωB97M-V_limited_at_300_°C_by": "a saddle", "ωB97M-V_tunnelling_factor_at_the_highest_saddle": [1.0, 1.0, 1.0, 1.0], "notes_on_the_results": {"caution": ["The other search's path has no rate, and may lie lower, so the real rate may be far higher than the one given."]}}, "doubts": ["Some of these results are doubtful; see the notes after them."], "notes_on_the_results": {"doubts": ["A stage of the singlet path has no saddle in DFT, and its rate takes that stage to be no bottleneck.", "Its highest saddle lies below the free reactants in electronic energy, where transition-state theory overstates the rate. No barrier was sought on the way into the complex before it.", "The other search's path has no rate, and may lie lower, so the real rate may be far higher than the one given."]}, "run_times": ["search over shapes, conformers and spins, with the learned potential OrbMol-v2, 2 runs (28 to 34 atoms): 116 to 206 s each on 16 vCPUs (AMD EPYC).", "ωB97X-D3(BJ) relaxations and vibrations, and single points in four functionals, in PySCF, 3 runs (2 to 34 atoms): 14 to 2,880 s each on 16 vCPUs (AMD EPYC).", "search over shapes, conformers and spins, with the learned potential OrbMol-v2, 2 runs (2 to 8 atoms): 10 to 16 s each on 4 vCPUs (AMD EPYC, Intel Xeon).", "ωB97X-D3(BJ) relaxations and vibrations, and single points in four functionals, in PySCF (8 atoms): 60 s on 4 vCPUs (AMD EPYC).", "search for a reaction's path, with the learned potential OrbMol-v2, 2 runs (36 atoms): 1,871 to 6,437 s each on 16 vCPUs (AMD EPYC).", "ωB97X-D3(BJ) saddle search and vibrations, and single points in four functionals, in PySCF, 3 runs (36 atoms): 6,735 to 35,476 s each on 16 vCPUs (AMD EPYC, Intel Xeon).", "a saddle search in PySCF, with no result as it passed its time limit: 60,004 s on 16 vCPUs (Intel Xeon).", "a saddle search in PySCF, with no result as it passed its time limit: 60,004 s on 32 vCPUs (Intel Xeon).", "ωB97X-D3(BJ) relaxation of a complex, its vibrations, and single points in four functionals, in PySCF, 6 runs (36 atoms): 6,155 to 9,604 s each on 16 vCPUs (AMD EPYC, Intel Xeon)."]}